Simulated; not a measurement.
{"formula": "Sr2(SeO4)F2", "space_group": "C2/c", "property": "effective masses", "method": {"name": "r²SCAN without spin–orbit coupling or phonons, as the bare bands' conductivity masses, averaged over each edge's carriers at 300 K", "program": "The DFT code and BoltzTraP2 26.3.1", "known_error": "We have no test on bands as narrow as its holes', whose masses depend strongly on the functional, and whose real carriers often hop as small polarons, while in our tests the electrons' masses of 12 semiconductors were 8% off HSE06's."}, "notes": ["A carrier's mass is the harmonic mean over directions.", "The distance to the next band is the least at one k-point, among the states within 0.1 eV of the edge.", "Values are capped at 50 mₑ. A heavier mass is only rough, and the interpolation's noise can make it far too light.", "Coordinates of k are in the reciprocal axes of the conventional cell.", "The remaining notes are on the crystal's structure and ground state.", "The gap in r²SCAN is typically 20 to 30% too narrow, by our tests."], "structure": {"cell": {"a": 13.871, "b": 4.566, "c": 8.744, "beta": 109.37}, "sites": [["Sr", "8f", 0.1635, 0.0221, 0.0796], ["Se", "4e", 0, 0.4562, 0.25], ["O", "8f", 0.0017, 0.2407, 0.4024], ["O", "8f", 0.1041, 0.343, 0.8021], ["F", "8f", 0.2452, 0.463, 0.6229]], "relaxed_in": "r²SCAN", "starting_structure": "a guess, made by putting other elements into another crystal's structure, and relaxing or resizing it with learned potentials"}, "values": {"electron_mass_mₑ": 0.67, "electron_masses_by_direction_mₑ": {"at 4° from c": 0.61, "along b": 0.68, "at 4° from the normal to the bc plane": 0.72}, "electron_density_of_states_mass_mₑ": 0.65, "effective_density_of_conduction_states_at_300_K_per_cm3": 1.3e+19, "conduction_bottom_at": "Γ", "distance_to_the_next_conduction_band_eV": 1.18, "hole_mass_mₑ": 3.1, "hole_masses_by_direction_mₑ": {"along c": 1.6, "along b": 2.9, "normal to the bc plane": "over 50"}, "hole_density_of_states_mass_mₑ": 5.7, "effective_density_of_valence_states_at_300_K_per_cm3": 3.4e+20, "valence_top_at": "zone-boundary point k = (0.5, 0.5, 0)", "distance_to_the_next_valence_band_eV": 0.24}, "ground_state": {"method": "r²SCAN", "program": "dft", "energy_above_hull_meV_per_atom": 2, "magnetic_order": "none"}, "notes_on_the_results": {"notes": ["Holes, whose edge lies at the zone-boundary point k = (0.5, 0.5, 0): 1.62 mₑ along c, 2.91 along b and 4800 normal to the bc plane, with a harmonic mean of 3.11. Their density-of-states mass, with all bands and valleys, is 5.70 mₑ. At the edge's own wavevector, the next band lies 0.36 eV lower. Among the states within 0.1 eV of the edge, that vertical distance falls to about 0.24 eV."]}, "run_times": {"this_property": ["r²SCAN single point with band energies, 5 runs (18 atoms, 36 k-points): from 10 s (bands at 64 k-points) to 19 s (bands at 295 k-points) on 16 vCPUs (AMD EPYC), summing to 81 s.", "r²SCAN single point with band energies (18 atoms, 36 k-points, bands at 1 k-point): 10 s on 4 vCPUs (AMD EPYC).", "BoltzTraP2, band interpolation and Boltzmann transport (18 atoms, 5 bands, 579 irreducible k-points): 6 s on 4 vCPUs (Intel Xeon).", "Together these used 23 vCPU-minutes."]}}